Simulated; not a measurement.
{"material": "P4₂/mnm TaO₂(110) on R-3m KSmS₂(0001)", "family": "metals on semiconductors and insulators", "design": {"substrate": "KSmS2", "film": "TaO2", "fit": 1}, "method": "One abrupt interface between two stoichiometric slabs in vacuum, at 0 K, with the film strained to the substrate. Indices are on the axes of each space group's standard setting. Each crystal was relaxed beforehand in r²SCAN+rVV10 in VASP. The learned potential PET-MAD ranked its faces and endings, and with D3 chose the arrangement, and but for magnetic metals and some other magnets set the film's thinning and inner displacements and each slab's far face, which DFT holds as they are. r²SCAN+rVV10 in our DFT code (PAW, 480 eV, dipole correction) relaxed up to 6 Å on each side of the interface, and the same atoms of each slab alone, for up to three pairs of endings. The values are those of the pair with the highest work of separation less the cost of its two cuts, which is the potential's less what the bare slabs gain in DFT. Band edges are those of the unstrained bulk crystals in HSE06, plus any spin–orbit shift from r²SCAN in VASP, lined up by the atoms' potentials in each slab's middle, and followed to the interface along any field there.", "check_against_measurements": {"summary": "The barriers were compared with published measurements on 249 pairs, whatever face was measured and with a pair's two barriers related by its measured gap, and were 0.45 eV off for electrons and 0.53 for holes (root mean square), with the largest misses on wide gaps. Their differences between two substrates under one metal beat predicting none, though for electrons only narrowly without the gaps of over 5 eV, but those between two metals on one substrate didn't: they were 0.44 eV off against 0.38, though 70% of those measured at 0.2 eV or more had the right sign. The works were compared with those of 62 pairs, mostly from liquid drops on ceramics or glass and then raised by 28% (the median by which the solid metals' calculated surface energies exceed their liquids' measured surface tensions), and were 0.76 J/m² too high on average, most of all on nitrides, SiC and diamond, and their differences were worse than predicting none (1.04 against 0.54 J/m²). The dipole is unchecked. Where two metals' barriers were calculated to differ by 0.65 eV or more, the measured difference was typically a third of that, so a ranking of metals is the calculation's, and may not hold in real contacts. The 25 electron barriers that were calculated at 0.6 eV or less, with 1.5 eV or more for holes, were 0.5 eV too low on average. About a fifth of the library was added after this comparison: most of its magnets, ordered alloys and semimetals, every crystal of over 24 atoms, and those with Pr, Nd or a noble gas. Eleven electron barriers with those metals, seven of them Cr's, were then 0.77 eV off, or 0.43 without Cr on BN, which was 2.2 eV too low. Three more were stopped unfinished.", "properties": {"electron barrier": {"bar": "missed, with an error in a change of substrate of 0.63 eV, against a bar of 0.40 and 1.31 for predicting no change", "least_change_taken_as_resolved": "0.65 eV"}, "hole barrier": {"bar": "missed, with an error in a change of substrate of 0.80 eV, against a bar of 0.40 and 1.71 for predicting no change", "least_change_taken_as_resolved": "0.8 eV"}}, "failed": {"a barrier's change between two metals on one substrate": "an error of 0.44 eV, against a bar of 0.40 and 0.38 for predicting no change", "work of separation": "an error in a change of 1.04 J/m², against a bar of 0.45 and 0.54 for predicting no change"}}, "known_limit": "Against measurements of liquid metals on crystals with a gap, this method's works of separation did worse than predicting no change. They are those of ideal, clean faces, and can be many times the measured ones, above all on diamond, SiC and nitrides. Where our DFT code holds a lanthanide's 4f shell in the core, it uses pslibrary's PAW files with an added f projector. That projector was set by agreement with VASP, so a repeat in VASP isn't wholly independent.", "warnings": ["The 4f electrons of Sm are held in the core, as for a trivalent atom, by pslibrary's PAW files with an added f projector that was set by agreement with VASP.", "Nothing tests how far the two crystals would react in time, or whether this interface could be grown. Other faces, endings or oxygen contents can give very different values."], "caution": "Some of these results are doubtful; see the notes after them.", "substrate": {"formula": "KSmS2", "space_group": "R-3m", "lattice_lengths_A": [4.114, 4.114, 21.859], "face": "(0001)", "cells_in_the_ending": 2, "outer_planes_before_relaxing": "K, S₂ at 2.1 Å", "on_the_relaxed_bare_face": "each element's outermost atom lies at a depth of 0.0 Å for K, 1.8 Å for S and 3.3 Å for Sm", "hse06_gap_eV": 3.09, "r2scan_rvv10_gap_without_spin_orbit_coupling_eV": 2.55, "spin_orbit_coupling_included": true, "bare_ionisation_energy_eV": 2.59, "bare_electron_affinity_eV": -0.5}, "film": {"formula": "TaO2", "space_group": "P4_2/mnm", "lattice_lengths_A": [4.948, 4.948, 2.853], "face": "(110)", "cells_in_the_ending": 1, "outer_planes_before_relaxing": "O, Ta₂O₂ at 1.5 Å", "on_the_relaxed_bare_face": "each element's outermost atom lies at a depth of 0.0 Å for O and 1.2 Å for Ta", "note": "The lattice lengths are the unstrained crystal's, and the bare levels the strained film's.", "bare_work_function_eV": 4.54}, "fit": "3 cells of TaO₂(110) on 4 of KSmS₂(0001), with [1-10] along [10-10], in 58.6 Å² and 120 atoms; the film is strained by +1.8% and −3.9% in the plane and +1.2% along its normal", "values": {"electron_barrier_eV": 2.82, "hole_barrier_eV": 0.28, "work_of_separation_J_per_m2": 0.4, "shortest_distance_across_A": 2.61, "interface_dipole_eV": 2.22}, "standard_errors": {"electron_barrier_eV": 0.2, "hole_barrier_eV": 0.2, "interface_dipole_eV": 0.2}, "definitions": {"electron_barrier_eV": "The substrate's conduction edge less the Fermi level.", "hole_barrier_eV": "The Fermi level less the substrate's valence edge.", "work_of_separation_J_per_m2": "The energy to part the interface into two relaxed slabs, with the film still strained.", "shortest_distance_across_A": "The shortest distance between an atom of the substrate and one of the film.", "interface_dipole_eV": "How far joining raises the film's levels against the substrate's, from where a common vacuum level puts them.", "standard_errors": "Rough allowances for tied endings, a field in a slab, charge in r²SCAN's bands or a semimetal's gap on the k-mesh. They aren't statistical, and leave out the method's own error."}, "search": ["the learned potential PET-MAD, with D3's dispersion, relaxed 32 placings, and has a work of separation of 0.55 J/m² for this one", "KSmS₂(0001) is made neutral by a partly filled outer plane, and ends, before relaxing and in 2 cells of its face, in K, S₂ at 2.1 Å", "TaO₂ ends, before relaxing and in one cell of its face, in O, Ta₂O₂ at 1.5 Å", "the potential has no spin, and was given Y in place of Sm"], "other_endings": [], "bonding": "shortest distance across 2.61 Å (O–K, the film's atom first); contacts within 1.17 times their covalent radii and 0.7 Å of both atoms' shortest: O–K 5.1 per nm² at 2.61–2.72 Å", "structure": {"cell_A": [[0.0, 7.126, 0.0], [-8.229, 0.0, 0.0], [0.0, 0.0, 50.4]], "symbols": "K S S Sm Sm S S K K S S Sm Sm S S K K S S Sm Sm S S K K S S Sm Sm S S K K S S Sm Sm S S K K S S Sm Sm S S K O Ta Ta O O O O Ta Ta O O O O Ta Ta O O O O Ta Ta O O O O Ta Ta O O O O Ta Ta O O O O Ta Ta O O O O Ta Ta O O O O Ta Ta O O O O Ta Ta O O O O Ta Ta O O O O Ta Ta O O O", "substrate_atoms": 48, "positions_from_the_learned_potential_A": [[-2.06, 3.6, 6.69], [-4.12, 2.4, 8.5], [-2.06, 5.92, 8.54], [-2.06, 1.16, 9.94], [-4.12, 4.77, 10.0], [-0.0, 0.02, 11.42], [-2.06, 3.54, 11.42], [-4.11, 2.38, 13.54], [-2.06, 5.94, 13.54], [-2.06, 1.19, 15.67], [-4.11, 4.75, 15.67], [-4.11, 0.0, 17.18], [-2.06, 3.56, 17.18], [-2.06, 5.94, 18.7], [-0.0, 2.38, 18.7], [-2.06, 1.19, 20.83], [-4.11, 4.75, 20.83], [-4.12, 7.1, 22.87], [-2.06, 3.58, 22.86], [-2.06, 5.96, 24.41], [-4.12, 2.35, 24.35], [-0.0, 4.73, 25.79], [-2.06, 1.2, 25.75], [-2.03, 3.5, 27.76], [-6.17, 3.6, 6.69], [-0.0, 2.4, 8.5], [-6.17, 5.92, 8.54], [-6.17, 1.16, 9.94], [-0.0, 4.77, 10.0], [-4.12, 0.02, 11.42], [-6.17, 3.54, 11.42], [-8.23, 2.38, 13.54], [-6.17, 5.94, 13.54], [-6.17, 1.19, 15.67], [-8.23, 4.75, 15.67], [-8.23, 0.0, 17.18], [-6.17, 3.56, 17.18], [-6.17, 5.94, 18.7], [-4.11, 2.38, 18.7], [-6.17, 1.19, 20.83], [-8.23, 4.75, 20.83], [-0.0, 7.1, 22.87], [-6.17, 3.58, 22.86], [-6.17, 5.96, 24.42], [-0.0, 2.35, 24.34], [-4.11, 4.72, 25.8], [-6.18, 1.21, 25.74], [-6.2, 3.51, 27.8], [-4.94, 6.27, 43.71], [-4.94, 2.69, 42.07], [-6.31, 6.24, 42.4], [-6.31, 1.23, 42.51], [-6.32, 4.14, 42.53], [-4.94, 6.25, 40.88], [-4.95, 2.7, 40.24], [-4.95, 6.26, 38.72], [-6.32, 2.7, 38.65], [-6.32, 4.7, 38.79], [-6.32, 0.69, 38.79], [-4.95, 2.69, 37.16], [-4.95, 6.26, 36.7], [-4.95, 2.7, 35.08], [-6.32, 6.27, 35.21], [-6.32, 1.15, 35.13], [-6.32, 4.26, 35.1], [-4.95, 6.29, 33.62], [-4.95, 2.63, 33.04], [-4.92, 6.11, 31.78], [-6.31, 2.29, 31.48], [-6.31, 4.77, 31.3], [-6.31, 0.37, 31.15], [-4.96, 2.8, 30.05], [-7.69, 6.27, 43.71], [-7.68, 2.69, 42.07], [-0.83, 6.24, 42.4], [-0.83, 1.23, 42.51], [-0.83, 4.14, 42.53], [-7.69, 6.25, 40.88], [-7.69, 2.7, 40.24], [-7.69, 6.26, 38.72], [-0.83, 2.7, 38.65], [-0.83, 4.7, 38.79], [-0.84, 0.69, 38.79], [-7.69, 2.69, 37.16], [-7.69, 6.26, 36.7], [-7.69, 2.7, 35.08], [-0.83, 6.27, 35.21], [-0.84, 1.15, 35.1], [-0.84, 4.26, 35.06], [-7.69, 6.29, 33.62], [-7.68, 2.63, 33.03], [-7.7, 6.11, 31.78], [-0.7, 2.55, 31.41], [-0.85, 4.67, 31.39], [-0.81, 0.44, 31.29], [-7.67, 2.8, 30.03], [-2.2, 6.27, 43.71], [-2.2, 2.69, 42.07], [-3.57, 6.24, 42.4], [-3.57, 1.23, 42.51], [-3.57, 4.14, 42.53], [-2.2, 6.25, 40.88], [-2.2, 2.7, 40.24], [-2.2, 6.26, 38.72], [-3.57, 2.7, 38.65], [-3.57, 4.7, 38.79], [-3.58, 0.69, 38.79], [-2.2, 2.69, 37.16], [-2.2, 6.26, 36.7], [-2.2, 2.7, 35.0], [-3.58, 6.27, 35.21], [-3.57, 1.15, 35.1], [-3.57, 4.26, 35.06], [-2.2, 6.29, 33.62], [-2.2, 2.62, 32.94], [-2.2, 6.14, 31.79], [-3.69, 2.55, 31.42], [-3.55, 4.67, 31.39], [-3.59, 0.45, 31.3], [-2.2, 2.5, 30.21]], "relaxed_positions_A": [[-2.06, 3.6, 6.69], [-4.12, 2.4, 8.5], [-2.06, 5.92, 8.54], [-2.06, 1.16, 9.94], [-4.12, 4.77, 10.0], [-0.0, 0.02, 11.42], [-2.06, 3.54, 11.42], [-4.11, 2.38, 13.54], [-2.06, 5.94, 13.54], [-2.06, 1.19, 15.67], [-4.11, 4.75, 15.67], [-4.11, 0.0, 17.18], [-2.06, 3.56, 17.18], [-2.06, 5.94, 18.7], [0.0, 2.38, 18.7], [-2.06, 1.19, 20.83], [-4.11, 4.75, 20.83], [-4.12, 7.09, 22.94], [-2.06, 3.56, 22.93], [-2.06, 5.93, 24.5], [-4.12, 2.34, 24.45], [-0.01, 4.71, 25.97], [-2.06, 1.17, 25.93], [-2.04, 3.46, 27.89], [-6.17, 3.6, 6.69], [-0.0, 2.4, 8.5], [-6.17, 5.92, 8.54], [-6.17, 1.16, 9.94], [-0.0, 4.77, 10.0], [-4.12, 0.02, 11.42], [-6.17, 3.54, 11.42], [-8.23, 2.38, 13.54], [-6.17, 5.94, 13.54], [-6.17, 1.19, 15.67], [-8.23, 4.75, 15.67], [-8.23, 0.0, 17.18], [-6.17, 3.56, 17.18], [-6.17, 5.94, 18.7], [-4.11, 2.38, 18.7], [-6.17, 1.19, 20.83], [-8.23, 4.75, 20.83], [-0.0, 7.08, 22.94], [-6.17, 3.56, 22.93], [-6.17, 5.93, 24.51], [-0.0, 2.33, 24.44], [-4.12, 4.7, 25.98], [-6.18, 1.17, 25.93], [-6.21, 3.47, 27.93], [-4.92, 6.42, 43.89], [-4.91, 2.84, 42.25], [-6.29, 6.4, 42.58], [-6.29, 1.38, 42.69], [-6.29, 4.29, 42.71], [-4.92, 6.4, 41.07], [-4.92, 2.85, 40.42], [-4.92, 6.41, 38.91], [-6.29, 2.85, 38.83], [-6.29, 4.86, 38.97], [-6.3, 0.84, 38.97], [-4.92, 2.85, 37.34], [-4.92, 6.41, 36.88], [-4.91, 2.86, 35.27], [-6.3, 6.42, 35.4], [-6.3, 1.32, 35.31], [-6.29, 4.39, 35.34], [-4.93, 6.39, 33.83], [-4.91, 2.85, 33.22], [-4.92, 6.36, 31.97], [-6.3, 2.68, 31.66], [-6.28, 4.91, 31.59], [-6.3, 0.67, 31.47], [-4.92, 2.95, 30.17], [-7.66, 6.42, 43.89], [-7.66, 2.84, 42.25], [-0.8, 6.4, 42.58], [-0.8, 1.38, 42.69], [-0.81, 4.29, 42.71], [-7.66, 6.4, 41.07], [-7.67, 2.85, 40.42], [-7.67, 6.41, 38.91], [-0.81, 2.85, 38.83], [-0.81, 4.86, 38.97], [-0.81, 0.84, 38.97], [-7.67, 2.85, 37.34], [-7.67, 6.41, 36.88], [-7.68, 2.86, 35.27], [-0.81, 6.42, 35.4], [-0.81, 1.31, 35.27], [-0.81, 4.4, 35.29], [-7.66, 6.38, 33.82], [-7.67, 2.88, 33.23], [-7.66, 6.35, 31.97], [-0.68, 2.82, 31.6], [-0.83, 4.94, 31.55], [-0.78, 0.71, 31.53], [-7.67, 3.06, 30.19], [-2.18, 6.42, 43.89], [-2.17, 2.84, 42.25], [-3.55, 6.4, 42.58], [-3.55, 1.38, 42.69], [-3.55, 4.29, 42.71], [-2.18, 6.4, 41.07], [-2.18, 2.85, 40.42], [-2.18, 6.41, 38.91], [-3.55, 2.85, 38.83], [-3.55, 4.86, 38.97], [-3.55, 0.84, 38.97], [-2.18, 2.85, 37.34], [-2.18, 6.41, 36.88], [-2.18, 2.86, 35.16], [-3.55, 6.42, 35.4], [-3.55, 1.31, 35.28], [-3.55, 4.4, 35.28], [-2.18, 6.42, 33.82], [-2.18, 2.87, 33.14], [-2.18, 6.41, 31.96], [-3.68, 2.84, 31.58], [-3.54, 4.94, 31.53], [-3.58, 0.73, 31.55], [-2.18, 2.72, 30.39]], "largest_force_eV_per_A": 0.067}, "notes_on_the_results": {"warnings": ["KSmS₂'s bare levels, and so the dipole, are those of its partly filled plane, and may be far from a real surface's. So may the line-up, where the crystals hardly bond.", "The Fermi level has reached r²SCAN's own valence band, whose carriers hold it back, so the barriers are less sure. The edges are read just behind the relaxed atoms."]}, "run_times": ["structure search with the learned potential PET-MAD and D3 (120 atoms): 367 s on 16 vCPUs (AMD EPYC).", "r²SCAN+rVV10 potentials and edges of a bulk crystal in our DFT code (4 atoms): 5 s on 16 vCPUs (AMD EPYC).", "HSE06 band edges of a bulk crystal in our DFT code (4 atoms): 26 s on 16 vCPUs (Intel Xeon).", "r²SCAN+rVV10 relaxation of a slab in our DFT code, 3 runs (48 to 120 atoms): 64 to 600 s each on 16 vCPUs (AMD EPYC).", "r²SCAN+rVV10 single point of a slab in our DFT code, 3 runs (48 to 120 atoms): 76 to 973 s each on 16 vCPUs (AMD EPYC, Intel Xeon)."]}